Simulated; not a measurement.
{"material": "P4/nmm ThOTe(001) on Ia-3 Lu₂O₃(110)", "family": "junctions of semiconductors and insulators", "design": {"substrate": "Lu2O3", "film": "ThOTe", "fit": 1}, "method": "One abrupt interface between two stoichiometric slabs in vacuum, at 0 K, with the film strained to the substrate. Indices are on the axes of each space group's standard setting. Each crystal was relaxed beforehand in r²SCAN+rVV10 in VASP. The learned potential PET-MAD ranked its faces and endings, and with D3 chose the arrangement, and but for magnetic metals and some other magnets set the film's thinning and inner displacements and each slab's far face, which DFT holds as they are. r²SCAN+rVV10 in our DFT code (PAW, 480 eV, dipole correction) relaxed up to 6 Å on each side of the interface, and the same atoms of each slab alone, for up to three pairs of endings. The values are those of the pair with the highest work of separation less the cost of its two cuts, which is the potential's less what the bare slabs gain in DFT. Band edges are those of the unstrained bulk crystals in HSE06, plus any spin–orbit shift from r²SCAN in VASP, lined up by the atoms' potentials in each slab's middle, and followed to the interface along any field there.", "check_against_measurements": {"summary": "The valence offsets were compared with published measurements on 103 pairs, whatever face was measured, and the conduction offsets on 40, many of them derived from measured gaps. They were 0.91 and 0.93 eV off (root mean square). Half of the valence offsets were within 0.38 eV, but 19 missed by over 1 eV, and the worst by 3.9 eV. Sorted afterwards, those with a face that is said to be made neutral by a partly filled plane, or with a warning of a field, did no better than predicting no change, and those with a gap of over 6 eV were about 1.2 eV off. The work and the dipole are unchecked. About a fifth of the library was added after this comparison: most of its magnets, ordered alloys and semimetals, every crystal of over 24 atoms, and those with Pr, Nd or a noble gas.", "properties": {"valence offset": {"bar": "missed, with a mean error in a change of 0.92 eV, against a bar of 0.35 and 1.76 for predicting no change", "least_change_taken_as_resolved": "0.95 eV"}, "conduction offset": {"bar": "missed, with a mean error in a change of 0.70 eV, against a bar of 0.35 and 1.42 for predicting no change", "least_change_taken_as_resolved": "0.95 eV"}}}, "warnings": ["The 4f electrons of Lu are held in the core, as for a trivalent atom, by pslibrary's PAW files with an added f projector that was set by agreement with VASP.", "Only those faces of Lu₂O₃ that have small cells were tried, so it may have one of lower energy.", "Nothing tests how far the two crystals would react in time, or whether this interface could be grown. Other faces, endings or oxygen contents can give very different values."], "caution": "Some of these results are doubtful; see the notes after them.", "substrate": {"formula": "Lu2O3", "space_group": "Ia-3", "face": "(110)", "cells_in_the_ending": 1, "outer_planes_before_relaxing": "Lu₃O₃, LuO₃ at 0.4 Å, LuO₃ at 1.8 Å, Lu₃O₂ at 2.2 Å", "on_the_relaxed_bare_face": "each element's outermost atom lies at a depth of 0.0 Å for O and 0.1 Å for Lu", "hse06_gap_eV": 5.72, "r2scan_rvv10_gap_without_spin_orbit_coupling_eV": 4.64, "spin_orbit_coupling_included": true, "bare_ionisation_energy_eV": 6.0, "bare_electron_affinity_eV": 0.29}, "film": {"formula": "ThOTe", "space_group": "P4/nmm", "face": "(001)", "cells_in_the_ending": 1, "outer_planes_before_relaxing": "Te, Th at 1.5 Å, O₂ at 2.8 Å", "on_the_relaxed_bare_face": "each element's outermost atom lies at a depth of 0.0 Å for Te, 1.6 Å for Th and 2.9 Å for O", "note": "The lattice lengths are the unstrained crystal's, and the bare levels the strained film's.", "hse06_gap_eV": 0.54, "r2scan_rvv10_gap_without_spin_orbit_coupling_eV": 0.61, "spin_orbit_coupling_included": true, "bare_ionisation_energy_eV": 5.33, "bare_electron_affinity_eV": 4.79}, "fit": "9 cells of ThOTe(001) on 2 of Lu₂O₃(110), with [120] along [1-1-1], in 148.3 Å² and 362 atoms; the film is strained by +1.2% and −4.6% in the plane and +3.9% along its normal", "values": {"valence_offset_eV": 0.96, "conduction_offset_eV": -4.21, "work_of_separation_J_per_m2": 0.4, "shortest_distance_across_A": 3.0, "interface_dipole_eV": 0.29, "alignment": "straddling (type I), with the lower conduction edge in ThOTe and the higher valence edge in ThOTe"}, "standard_errors": {"work_of_separation_J_per_m2": 0.01, "valence_offset_eV": 0.08, "conduction_offset_eV": 0.08, "interface_dipole_eV": 0.03, "shortest_distance_across_A": 0.04}, "definitions": {"valence_offset_eV": "The film's valence edge less the substrate's.", "conduction_offset_eV": "The film's conduction edge less the substrate's.", "work_of_separation_J_per_m2": "The energy to part the interface into two relaxed slabs, with the film still strained.", "shortest_distance_across_A": "The shortest distance between an atom of the substrate and one of the film.", "interface_dipole_eV": "How far joining raises the film's levels against the substrate's, from where a common vacuum level puts them.", "standard_errors": "Rough allowances for tied endings, a field in a slab, charge in r²SCAN's bands or a semimetal's gap on the k-mesh. They aren't statistical, and leave out the method's own error."}, "search": ["the learned potential PET-MAD, with D3's dispersion, relaxed 32 placings of 2 pairs of endings, and has a work of separation of 0.59 J/m² for this one", "Lu₂O₃ ends, before relaxing and in one cell of its face, in Lu₃O₃, LuO₃ at 0.4 Å, LuO₃ at 1.8 Å, Lu₃O₂ at 2.2 Å", "ThOTe ends, before relaxing and in one cell of its face, in Te, Th at 1.5 Å, O₂ at 2.8 Å"], "other_endings": ["in the same DFT with Lu₂O₃ ending in LuO₃, Lu₃O₂ at 0.4 Å, O at 0.6 Å, Lu₃O₃ at 2.0 Å, which ranks 0.01 J/m² behind: valence offset +1.12 eV, conduction offset −4.06 eV, dipole +0.24 eV and work of separation 0.39 J/m², with a bare ionisation energy of 6.21 eV for Lu₂O₃ and Te–O nearest across (its joined cell's furthest atom, of O, moved 0.34 Å)", "another pair of endings ties with the first, in this ranking or in the potential's alone, so its values could have come first"], "bonding": "shortest distance across 3.00 Å (Te–O, the film's atom first); contacts within 1.17 times their covalent radii and 0.7 Å of both atoms' shortest: Te–Lu 7.4 per nm² at 3.33–3.76 Å", "structure": {"cell_A": [[8.868, 0.0, 0.0], [2.956, 16.721, 0.0], [0.0, 0.0, 56.0]], "symbols": "O Lu O O Lu Lu O O Lu O Lu O O O Lu Lu O O O Lu O Lu O O Lu Lu O O Lu O Lu O O O Lu Lu O O O Lu O Lu O O Lu Lu O O Lu O Lu O O O Lu Lu O O O Lu O Lu O O Lu Lu O O Lu O Lu O O O Lu Lu O O O Lu O Lu O O Lu Lu O O Lu O Lu O O O Lu Lu O O O Lu O Lu O O Lu Lu O O Lu O Lu O O O Lu Lu O O O Lu O Lu O O Lu Lu O O Lu O Lu O O O Lu Lu O O O Lu O Lu O O Lu Lu O O Lu O Lu O O O Lu Lu O O O Lu O Lu O O Lu Lu O O Lu O Lu O O O Lu Lu O O O Lu O Lu O O Lu Lu O O Lu O Lu O O O Lu Lu O O O Lu Te Th O O Th Te Te Th O O Th Te Te Th O O Th Te Te Th O O Th Te Te Th O O Th Te Te Th O O Th Te Te Th O O Th Te Te Th O O Th Te Te Th O O Th Te Te Th O O Th Te Te Th O O Th Te Te Th O O Th Te Te Th O O Th Te Te Th O O Th Te Te Th O O Th Te Te Th O O Th Te Te Th O O Th Te Te Th O O Th Te Te Th O O Th Te Te Th O O Th Te Te Th O O Th Te Te Th O O Th Te Te Th O O Th Te Te Th O O Th Te Te Th O O Th Te Te Th O O Th Te Te Th O O Th Te", "substrate_atoms": 200, "positions_from_the_learned_potential_A": [[0.83, 4.13, 7.45], [4.18, 0.21, 7.68], [3.72, 2.29, 7.53], [6.44, 5.72, 7.67], [1.49, 2.15, 7.85], [4.46, 6.32, 7.89], [2.37, 6.75, 7.69], [8.2, 1.87, 8.04], [7.67, 4.03, 8.03], [2.19, 0.01, 8.07], [1.67, 5.17, 9.12], [5.08, 7.59, 9.4], [5.08, 0.77, 9.46], [3.91, 5.05, 9.43], [4.25, 2.89, 9.53], [7.21, 7.02, 9.45], [6.37, 3.28, 9.7], [2.0, 3.0, 9.73], [8.43, 5.22, 9.69], [7.23, 1.23, 9.79], [8.15, 8.26, 11.05], [4.23, 6.41, 11.18], [1.97, 6.21, 11.13], [8.43, 2.23, 11.32], [7.4, 4.19, 11.39], [7.38, 16.72, 11.41], [6.36, 6.13, 11.47], [3.94, 2.16, 11.63], [1.69, 1.96, 11.62], [6.63, 0.07, 11.73], [7.59, 7.18, 12.98], [6.36, 3.13, 13.06], [3.93, 5.41, 13.06], [8.42, 5.08, 13.14], [1.67, 5.5, 13.22], [7.59, 1.32, 13.22], [1.98, 3.36, 13.3], [9.7, 7.59, 13.38], [0.83, 0.77, 13.38], [4.24, 3.27, 13.46], [3.79, 8.36, 14.71], [7.19, 4.32, 14.79], [6.62, 6.5, 14.79], [3.66, 1.77, 14.94], [4.43, 6.27, 15.03], [1.48, 2.09, 15.03], [8.16, 2.41, 15.11], [2.25, 6.04, 15.26], [1.67, 8.22, 15.27], [5.08, 4.18, 15.35], [7.59, 0.91, 16.6], [2.12, 3.41, 16.68], [8.04, 4.95, 16.68], [0.97, 0.82, 16.76], [7.19, 7.04, 16.84], [4.24, 2.86, 16.84], [9.32, 7.46, 16.92], [4.94, 7.13, 17.0], [5.46, 1.05, 17.0], [1.28, 5.36, 17.08], [5.21, 4.09, 18.33], [1.28, 2.23, 18.41], [7.9, 2.05, 18.42], [2.51, 6.41, 18.56], [4.43, -0.0, 18.65], [7.39, 4.18, 18.65], [3.4, 1.95, 18.73], [6.88, 6.31, 18.88], [4.63, 6.13, 18.89], [9.57, 4.27, 18.97], [4.62, 3.0, 20.26], [9.29, 7.3, 20.27], [0.98, 1.22, 20.32], [5.46, 0.89, 20.4], [7.58, 1.33, 20.49], [1.66, 5.48, 20.48], [4.93, 7.55, 20.52], [6.75, 3.44, 20.64], [3.77, 4.95, 20.6], [7.17, 7.44, 20.7], [0.82, 4.14, 21.98], [4.24, 0.11, 22.08], [3.62, 2.29, 22.04], [6.57, 5.96, 22.21], [1.43, 2.07, 22.38], [4.35, 6.27, 22.38], [2.18, 6.56, 22.36], [8.1, 1.83, 22.55], [7.51, 4.04, 22.66], [5.08, 16.71, 22.68], [1.62, 4.98, 23.83], [5.1, 7.62, 23.9], [5.07, 0.74, 23.93], [3.79, 4.85, 23.8], [4.14, 2.8, 24.08], [7.13, 7.02, 24.0], [6.26, 3.18, 24.1], [1.92, 2.91, 24.3], [8.4, 5.37, 24.21], [7.05, 1.16, 24.26], [6.74, 12.49, 7.45], [10.09, 8.57, 7.68], [9.63, 10.65, 7.53], [3.48, 14.08, 7.67], [7.4, 10.51, 7.85], [10.37, 14.68, 7.89], [8.29, 15.11, 7.69], [5.25, 10.23, 8.04], [4.71, 12.39, 8.03], [8.1, 8.37, 8.07], [7.58, 13.53, 9.12], [10.99, 15.95, 9.4], [2.12, 9.13, 9.46], [9.82, 13.41, 9.43], [10.17, 11.25, 9.53], [4.25, 15.38, 9.45], [3.41, 11.64, 9.7], [7.91, 11.36, 9.73], [5.47, 13.58, 9.69], [4.27, 9.59, 9.79], [5.19, 16.62, 11.05], [10.14, 14.77, 11.18], [7.88, 14.57, 11.13], [5.48, 10.59, 11.32], [4.45, 12.55, 11.39], [10.34, 8.36, 11.41], [3.4, 14.49, 11.47], [9.85, 10.52, 11.63], [7.6, 10.32, 11.62], [3.67, 8.43, 11.73], [4.63, 15.54, 12.98], [3.4, 11.49, 13.06], [9.84, 13.77, 13.06], [5.46, 13.44, 13.14], [7.59, 13.86, 13.22], [4.63, 9.68, 13.22], [7.9, 11.72, 13.3], [6.74, 15.96, 13.38], [6.74, 9.13, 13.38], [10.15, 11.63, 13.46], [9.7, 16.72, 14.71], [4.24, 12.68, 14.79], [3.66, 14.86, 14.79], [9.57, 10.13, 14.94], [10.35, 14.63, 15.03], [7.39, 10.45, 15.03], [5.21, 10.77, 15.11], [8.16, 14.4, 15.26], [7.59, 16.58, 15.27], [10.99, 12.55, 15.35], [4.63, 9.27, 16.6], [8.04, 11.77, 16.68], [5.08, 13.31, 16.68], [6.88, 9.18, 16.76], [4.24, 15.4, 16.84], [10.15, 11.22, 16.84], [6.36, 15.82, 16.92], [10.85, 15.49, 17.0], [2.51, 9.41, 17.0], [7.19, 13.72, 17.08], [2.25, 12.45, 18.33], [7.19, 10.59, 18.41], [4.94, 10.41, 18.42], [8.42, 14.77, 18.56], [10.35, 8.36, 18.65], [4.43, 12.54, 18.65], [9.32, 10.31, 18.73], [3.93, 14.68, 18.88], [10.54, 14.49, 18.89], [6.62, 12.63, 18.97], [10.57, 11.37, 20.24], [6.34, 15.66, 20.3], [6.9, 9.56, 20.3], [2.53, 9.25, 20.37], [4.64, 9.69, 20.49], [7.61, 13.85, 20.49], [10.85, 15.9, 20.54], [3.83, 11.81, 20.66], [9.72, 13.32, 20.63], [4.22, 15.81, 20.71], [6.82, 12.48, 21.98], [10.16, 8.47, 22.04], [9.58, 10.65, 22.0], [3.67, 14.33, 22.25], [7.41, 10.41, 22.33], [10.33, 14.66, 22.44], [8.16, 14.92, 22.38], [5.22, 10.18, 22.54], [4.66, 12.42, 22.65], [8.04, 8.31, 22.67], [7.65, 13.3, 23.83], [11.11, 16.05, 23.98], [2.2, 9.11, 23.84], [9.82, 13.25, 23.92], [10.17, 11.18, 24.01], [4.25, 15.38, 24.03], [3.44, 11.55, 24.1], [7.98, 11.19, 24.22], [5.63, 13.8, 24.17], [4.15, 9.51, 24.25], [7.06, 5.64, 48.55], [8.05, 2.85, 46.96], [6.25, 3.79, 45.68], [8.87, 4.71, 45.68], [7.06, 5.64, 44.39], [8.05, 2.85, 42.85], [7.07, 5.64, 40.58], [8.05, 2.85, 39.03], [6.25, 3.78, 37.73], [8.87, 4.71, 37.73], [7.07, 5.64, 36.43], [8.05, 2.85, 34.88], [7.07, 5.64, 32.62], [8.06, 2.84, 31.09], [6.26, 3.77, 29.77], [8.88, 4.7, 29.74], [7.07, 5.62, 28.52], [8.06, 2.81, 26.86], [8.71, 9.36, 48.55], [9.69, 6.57, 46.96], [7.89, 7.5, 45.68], [1.65, 8.43, 45.68], [8.71, 9.35, 44.39], [9.69, 6.57, 42.85], [8.71, 9.35, 40.58], [9.69, 6.57, 39.03], [7.89, 7.5, 37.73], [1.65, 8.43, 37.73], [8.71, 9.35, 36.43], [9.69, 6.57, 34.88], [8.71, 9.35, 32.62], [9.7, 6.55, 31.11], [7.89, 7.48, 29.76], [1.65, 8.41, 29.8], [8.7, 9.36, 28.58], [9.74, 6.6, 26.84], [3.45, 7.5, 48.55], [4.44, 4.71, 46.96], [2.63, 5.64, 45.68], [5.26, 6.57, 45.68], [3.45, 7.5, 44.39], [4.44, 4.71, 42.85], [3.45, 7.49, 40.58], [4.44, 4.71, 39.03], [2.63, 5.64, 37.73], [5.26, 6.57, 37.73], [3.45, 7.5, 36.43], [4.44, 4.71, 34.88], [3.45, 7.49, 32.62], [4.44, 4.7, 31.07], [2.63, 5.63, 29.76], [5.28, 6.57, 29.76], [3.45, 7.48, 28.55], [4.48, 4.71, 26.9], [10.35, 13.07, 48.55], [2.46, 10.29, 46.96], [9.53, 11.22, 45.68], [3.29, 12.14, 45.68], [10.35, 13.07, 44.39], [2.47, 10.28, 42.85], [10.35, 13.07, 40.58], [2.47, 10.28, 39.03], [9.53, 11.21, 37.73], [3.29, 12.14, 37.73], [10.35, 13.07, 36.43], [2.47, 10.28, 34.88], [10.35, 13.07, 32.62], [2.47, 10.28, 31.12], [9.53, 11.21, 29.8], [3.28, 12.15, 29.81], [10.33, 13.1, 28.55], [2.45, 10.28, 26.98], [5.09, 11.21, 48.55], [6.08, 8.43, 46.96], [4.28, 9.36, 45.68], [6.9, 10.29, 45.68], [5.09, 11.21, 44.39], [6.08, 8.42, 42.85], [5.09, 11.21, 40.58], [6.08, 8.43, 39.03], [4.27, 9.36, 37.73], [6.9, 10.28, 37.73], [5.1, 11.21, 36.43], [6.08, 8.42, 34.88], [5.09, 11.21, 32.62], [6.08, 8.41, 31.13], [4.28, 9.34, 29.78], [6.9, 10.27, 29.8], [5.09, 11.24, 28.58], [6.11, 8.48, 26.84], [0.17, 0.07, 48.55], [4.11, 14.0, 46.96], [11.17, 14.93, 45.68], [4.93, 15.86, 45.68], [0.17, 0.06, 44.39], [4.11, 14.0, 42.85], [0.17, 0.06, 40.58], [4.11, 14.0, 39.03], [11.17, 14.93, 37.73], [4.93, 15.86, 37.73], [0.17, 0.06, 36.43], [4.11, 14.0, 34.88], [0.17, 0.06, 32.62], [4.1, 14.01, 31.13], [11.16, 14.95, 29.8], [4.92, 15.88, 29.79], [0.16, 0.06, 28.53], [4.07, 13.97, 26.94], [6.74, 14.93, 48.55], [7.72, 12.14, 46.96], [5.92, 13.07, 45.68], [8.54, 14.0, 45.68], [6.74, 14.93, 44.39], [7.72, 12.14, 42.85], [6.74, 14.93, 40.58], [7.72, 12.14, 39.03], [5.92, 13.07, 37.73], [8.54, 14.0, 37.73], [6.74, 14.93, 36.43], [7.72, 12.14, 34.88], [6.74, 14.93, 32.62], [7.72, 12.15, 31.11], [5.89, 13.08, 29.82], [8.54, 14.03, 29.82], [6.73, 14.94, 28.55], [7.69, 12.17, 27.01], [1.81, 3.78, 48.55], [2.79, 1.0, 46.96], [0.99, 1.93, 45.68], [3.62, 2.85, 45.68], [1.81, 3.78, 44.39], [2.8, 0.99, 42.85], [1.81, 3.78, 40.58], [2.8, 0.99, 39.03], [0.99, 1.93, 37.73], [3.62, 2.85, 37.73], [1.81, 3.78, 36.43], [2.8, 0.99, 34.88], [1.81, 3.78, 32.62], [2.79, 1.0, 31.11], [1.0, 1.92, 29.76], [3.61, 2.84, 29.76], [1.82, 3.76, 28.47], [2.8, 0.92, 26.8], [5.42, 1.92, 48.55], [9.36, 15.86, 46.96], [4.6, 0.07, 45.68], [7.23, 1.0, 45.68], [5.42, 1.92, 44.39], [9.36, 15.86, 42.85], [5.42, 1.92, 40.58], [9.36, 15.86, 39.03], [4.6, 0.07, 37.73], [7.23, 0.99, 37.73], [5.42, 1.92, 36.43], [9.36, 15.86, 34.88], [5.42, 1.92, 32.62], [9.36, 15.87, 31.13], [4.59, 0.08, 29.79], [7.23, 1.0, 29.79], [5.42, 1.91, 28.52], [9.34, 15.83, 26.88]], "relaxed_positions_A": [[0.83, 4.13, 7.45], [4.18, 0.21, 7.68], [3.72, 2.29, 7.53], [6.44, 5.72, 7.67], [1.49, 2.15, 7.85], [4.46, 6.32, 7.89], [2.37, 6.75, 7.69], [8.2, 1.87, 8.04], [7.67, 4.03, 8.03], [2.19, 0.01, 8.07], [1.67, 5.17, 9.12], [5.08, 7.59, 9.4], [5.08, 0.77, 9.46], [3.91, 5.05, 9.43], [4.25, 2.89, 9.53], [7.21, 7.02, 9.45], [6.37, 3.28, 9.7], [2.0, 3.0, 9.73], [8.43, 5.22, 9.69], [7.23, 1.23, 9.79], [8.15, 8.26, 11.05], [4.23, 6.41, 11.18], [1.97, 6.21, 11.13], [8.43, 2.23, 11.32], [7.4, 4.19, 11.39], [7.38, 16.72, 11.41], [6.36, 6.13, 11.47], [3.94, 2.16, 11.63], [1.69, 1.96, 11.62], [6.63, 0.07, 11.73], [7.59, 7.18, 12.98], [6.36, 3.13, 13.06], [3.93, 5.41, 13.06], [8.42, 5.08, 13.14], [1.67, 5.5, 13.22], [7.59, 1.32, 13.22], [1.98, 3.36, 13.3], [9.7, 7.59, 13.38], [0.83, 0.77, 13.38], [4.24, 3.27, 13.46], [3.79, 8.36, 14.71], [7.19, 4.32, 14.79], [6.62, 6.5, 14.79], [3.66, 1.77, 14.94], [4.43, 6.27, 15.03], [1.48, 2.09, 15.03], [8.16, 2.41, 15.11], [2.25, 6.04, 15.26], [1.67, 8.22, 15.27], [5.08, 4.18, 15.35], [7.59, 0.91, 16.6], [2.12, 3.41, 16.68], [8.04, 4.95, 16.68], [0.97, 0.82, 16.76], [7.19, 7.04, 16.84], [4.24, 2.86, 16.84], [9.32, 7.46, 16.92], [4.94, 7.13, 17.0], [5.46, 1.05, 17.0], [1.28, 5.36, 17.08], [5.21, 4.09, 18.33], [1.28, 2.23, 18.41], [7.9, 2.05, 18.42], [2.51, 6.41, 18.56], [4.43, 0.0, 18.65], [7.39, 4.18, 18.65], [3.4, 1.95, 18.73], [6.88, 6.31, 18.88], [4.63, 6.13, 18.89], [9.57, 4.27, 18.97], [4.63, 3.01, 20.21], [9.3, 7.31, 20.27], [0.97, 1.22, 20.31], [5.46, 0.9, 20.38], [7.58, 1.33, 20.44], [1.68, 5.49, 20.44], [4.94, 7.55, 20.52], [6.75, 3.43, 20.63], [3.78, 4.96, 20.6], [7.17, 7.45, 20.66], [0.83, 4.14, 21.96], [4.24, 0.11, 22.03], [3.61, 2.28, 21.98], [6.58, 5.96, 22.18], [1.44, 2.06, 22.31], [4.36, 6.28, 22.33], [2.2, 6.57, 22.32], [8.12, 1.85, 22.5], [7.54, 4.04, 22.59], [5.08, 16.71, 22.63], [1.64, 4.99, 23.74], [5.11, 7.63, 23.89], [5.07, 0.77, 23.88], [3.8, 4.88, 23.77], [4.16, 2.84, 23.94], [7.13, 7.01, 23.9], [6.3, 3.18, 24.06], [1.98, 2.91, 24.23], [8.44, 5.4, 24.18], [7.05, 1.17, 24.16], [6.74, 12.49, 7.45], [10.09, 8.57, 7.68], [9.63, 10.65, 7.53], [3.48, 14.08, 7.67], [7.4, 10.51, 7.85], [10.37, 14.68, 7.89], [8.29, 15.11, 7.69], [5.25, 10.23, 8.04], [4.71, 12.39, 8.03], [8.1, 8.37, 8.07], [7.58, 13.53, 9.12], [10.99, 15.95, 9.4], [2.12, 9.13, 9.46], [9.82, 13.41, 9.43], [10.17, 11.25, 9.53], [4.25, 15.38, 9.45], [3.41, 11.64, 9.7], [7.91, 11.36, 9.73], [5.47, 13.58, 9.69], [4.27, 9.59, 9.79], [5.19, 16.62, 11.05], [10.14, 14.77, 11.18], [7.88, 14.57, 11.13], [5.48, 10.59, 11.32], [4.45, 12.55, 11.39], [10.34, 8.36, 11.41], [3.4, 14.49, 11.47], [9.85, 10.52, 11.63], [7.6, 10.32, 11.62], [3.67, 8.43, 11.73], [4.63, 15.54, 12.98], [3.4, 11.49, 13.06], [9.84, 13.77, 13.06], [5.46, 13.44, 13.14], [7.59, 13.86, 13.22], [4.63, 9.68, 13.22], [7.9, 11.72, 13.3], [6.74, 15.96, 13.38], [6.74, 9.13, 13.38], [10.15, 11.63, 13.46], [9.7, 16.72, 14.71], [4.24, 12.68, 14.79], [3.66, 14.86, 14.79], [9.57, 10.13, 14.94], [10.35, 14.63, 15.03], [7.39, 10.45, 15.03], [5.21, 10.77, 15.11], [8.16, 14.4, 15.26], [7.59, 16.58, 15.27], [10.99, 12.55, 15.35], [4.63, 9.27, 16.6], [8.04, 11.77, 16.68], [5.08, 13.31, 16.68], [6.88, 9.18, 16.76], [4.24, 15.4, 16.84], [10.15, 11.22, 16.84], [6.36, 15.82, 16.92], [10.85, 15.49, 17.0], [2.51, 9.41, 17.0], [7.19, 13.72, 17.08], [2.25, 12.45, 18.33], [7.19, 10.59, 18.41], [4.94, 10.41, 18.42], [8.42, 14.77, 18.56], [10.35, 8.36, 18.65], [4.43, 12.54, 18.65], [9.32, 10.31, 18.73], [3.93, 14.68, 18.88], [10.54, 14.49, 18.89], [6.62, 12.63, 18.97], [10.56, 11.37, 20.2], [6.35, 15.66, 20.29], [6.89, 9.56, 20.29], [2.52, 9.26, 20.36], [4.63, 9.69, 20.44], [7.62, 13.86, 20.44], [10.86, 15.91, 20.53], [3.82, 11.8, 20.64], [9.73, 13.33, 20.62], [4.22, 15.82, 20.67], [6.81, 12.49, 21.95], [10.15, 8.47, 21.99], [9.56, 10.64, 21.95], [3.67, 14.33, 22.21], [7.4, 10.41, 22.28], [10.33, 14.67, 22.36], [8.17, 14.94, 22.33], [5.22, 10.21, 22.48], [4.66, 12.42, 22.58], [8.03, 8.33, 22.62], [7.65, 13.32, 23.73], [11.1, 16.05, 23.94], [2.18, 9.14, 23.79], [9.81, 13.25, 23.82], [10.17, 11.2, 23.9], [4.25, 15.37, 23.93], [3.46, 11.55, 24.07], [8.0, 11.2, 24.17], [5.63, 13.8, 24.14], [4.14, 9.51, 24.13], [7.06, 5.64, 48.63], [8.05, 2.85, 47.04], [6.25, 3.78, 45.76], [8.87, 4.71, 45.76], [7.06, 5.64, 44.46], [8.05, 2.85, 42.92], [7.06, 5.63, 40.66], [8.05, 2.85, 39.11], [6.24, 3.78, 37.81], [8.87, 4.71, 37.81], [7.07, 5.64, 36.51], [8.05, 2.85, 34.96], [7.06, 5.63, 32.7], [8.06, 2.84, 31.13], [6.26, 3.77, 29.83], [8.88, 4.69, 29.8], [7.08, 5.61, 28.52], [8.07, 2.82, 26.88], [8.71, 9.35, 48.63], [9.69, 6.57, 47.04], [7.89, 7.5, 45.76], [1.65, 8.43, 45.76], [8.71, 9.35, 44.46], [9.69, 6.56, 42.92], [8.71, 9.35, 40.66], [9.69, 6.56, 39.11], [7.89, 7.5, 37.81], [1.64, 8.42, 37.81], [8.71, 9.35, 36.51], [9.69, 6.56, 34.96], [8.71, 9.35, 32.7], [9.7, 6.55, 31.13], [7.89, 7.48, 29.82], [1.65, 8.41, 29.86], [8.71, 9.36, 28.58], [9.73, 6.58, 26.91], [3.45, 7.49, 48.63], [4.43, 4.71, 47.04], [2.63, 5.64, 45.76], [5.26, 6.57, 45.76], [3.45, 7.49, 44.46], [4.44, 4.71, 42.92], [3.45, 7.49, 40.66], [4.44, 4.71, 39.11], [2.63, 5.64, 37.81], [5.26, 6.57, 37.81], [3.45, 7.49, 36.51], [4.44, 4.71, 34.96], [3.45, 7.49, 32.7], [4.44, 4.69, 31.12], [2.64, 5.62, 29.83], [5.27, 6.56, 29.82], [3.46, 7.48, 28.56], [4.48, 4.71, 26.91], [10.35, 13.07, 48.63], [2.46, 10.28, 47.04], [9.53, 11.21, 45.76], [3.29, 12.14, 45.76], [10.35, 13.07, 44.46], [2.47, 10.28, 42.92], [10.35, 13.07, 40.66], [2.47, 10.28, 39.11], [9.53, 11.21, 37.81], [3.29, 12.14, 37.81], [10.35, 13.07, 36.51], [2.47, 10.28, 34.96], [10.35, 13.07, 32.7], [2.47, 10.28, 31.16], [9.53, 11.2, 29.86], [3.28, 12.14, 29.86], [10.33, 13.09, 28.58], [2.45, 10.29, 26.99], [5.09, 11.21, 48.63], [6.08, 8.43, 47.04], [4.27, 9.36, 45.76], [6.9, 10.28, 45.76], [5.09, 11.21, 44.46], [6.08, 8.42, 42.92], [5.09, 11.21, 40.66], [6.08, 8.42, 39.11], [4.27, 9.35, 37.81], [6.9, 10.28, 37.81], [5.09, 11.21, 36.51], [6.08, 8.42, 34.96], [5.09, 11.21, 32.7], [6.08, 8.42, 31.15], [4.28, 9.34, 29.84], [6.9, 10.27, 29.86], [5.09, 11.24, 28.58], [6.1, 8.46, 26.9], [0.17, 0.06, 48.63], [4.11, 14.0, 47.04], [11.17, 14.93, 45.76], [4.93, 15.86, 45.76], [0.17, 0.06, 44.46], [4.11, 13.99, 42.92], [0.17, 0.06, 40.66], [4.11, 14.0, 39.11], [11.17, 14.93, 37.81], [4.93, 15.86, 37.81], [0.17, 0.06, 36.51], [4.11, 13.99, 34.96], [0.17, 0.06, 32.7], [4.1, 14.01, 31.16], [11.15, 14.94, 29.86], [4.92, 15.86, 29.86], [0.16, 0.05, 28.54], [4.06, 13.98, 26.96], [6.73, 14.93, 48.63], [7.72, 12.14, 47.04], [5.92, 13.07, 45.76], [8.54, 14.0, 45.76], [6.73, 14.93, 44.46], [7.72, 12.14, 42.92], [6.74, 14.92, 40.66], [7.72, 12.14, 39.11], [5.92, 13.07, 37.81], [8.54, 14.0, 37.81], [6.74, 14.92, 36.51], [7.72, 12.14, 34.96], [6.74, 14.92, 32.7], [7.72, 12.15, 31.15], [5.89, 13.08, 29.87], [8.54, 14.02, 29.88], [6.72, 14.93, 28.55], [7.7, 12.17, 27.0], [1.81, 3.78, 48.63], [2.79, 0.99, 47.04], [0.99, 1.93, 45.76], [3.62, 2.85, 45.76], [1.81, 3.78, 44.46], [2.8, 0.99, 42.92], [1.81, 3.78, 40.66], [2.79, 0.99, 39.11], [0.99, 1.92, 37.81], [3.61, 2.85, 37.81], [1.81, 3.78, 36.51], [2.8, 0.99, 34.96], [1.81, 3.78, 32.7], [2.79, 0.99, 31.14], [1.0, 1.92, 29.82], [3.61, 2.84, 29.82], [1.83, 3.76, 28.49], [2.79, 0.94, 26.87], [5.42, 1.92, 48.63], [9.36, 15.86, 47.04], [4.6, 0.07, 45.76], [7.23, 0.99, 45.76], [5.42, 1.92, 44.46], [9.36, 15.85, 42.92], [5.42, 1.92, 40.66], [9.36, 15.85, 39.11], [4.6, 0.06, 37.81], [7.23, 0.99, 37.81], [5.42, 1.92, 36.51], [9.36, 15.85, 34.96], [5.42, 1.92, 32.7], [9.36, 15.86, 31.16], [4.59, 0.07, 29.85], [7.23, 0.99, 29.84], [5.42, 1.9, 28.53], [9.34, 15.84, 26.91]], "largest_force_eV_per_A": 0.079}, "notes_on_the_results": {"known_limit": "Where our DFT code holds a lanthanide's 4f shell in the core, it uses pslibrary's PAW files with an added f projector. That projector was set by agreement with VASP, so a repeat in VASP isn't wholly independent. "}, "run_times": ["structure search with the learned potential PET-MAD and D3 (362 atoms): 622 s on 16 vCPUs (AMD EPYC).", "r²SCAN+rVV10 potentials and edges of a bulk crystal in our DFT code (40 atoms): 13 s on 16 vCPUs (AMD EPYC).", "HSE06 band edges of a bulk crystal in our DFT code (40 atoms): 102 s on 60 vCPUs (AMD EPYC).", "r²SCAN+rVV10 potentials and edges of a bulk crystal in our DFT code (6 atoms): 5 s on 16 vCPUs (AMD EPYC).", "HSE06 band edges of a bulk crystal in our DFT code (6 atoms): 14 s on 16 vCPUs (AMD EPYC).", "r²SCAN+rVV10 relaxation of a slab in our DFT code, 4 runs (362 atoms): 5,414 to 21,990 s each on 60 vCPUs (AMD EPYC, Intel Xeon).", "r²SCAN+rVV10 single point of a slab in our DFT code, 2 runs (362 atoms): 6,480 to 8,879 s each on 60 vCPUs (AMD EPYC, Intel Xeon).", "r²SCAN+rVV10 relaxation of a slab in our DFT code, 2 runs (200 atoms): 1,780 to 1,811 s each on 16 vCPUs (AMD EPYC).", "r²SCAN+rVV10 single point of a slab in our DFT code, 2 runs (200 atoms): 1,461 to 1,940 s each on 16 vCPUs (Intel Xeon).", "r²SCAN+rVV10 relaxation of a slab in our DFT code (162 atoms): 369 s on 16 vCPUs (AMD EPYC).", "r²SCAN+rVV10 single point of a slab in our DFT code (162 atoms): 297 s on 16 vCPUs (AMD EPYC)."]}